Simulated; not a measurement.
{"material": "Fm-3m ScN(100) on F-43m ErAuSn(100)", "family": "junctions of semiconductors and insulators", "design": {"substrate": "ErAuSn", "film": "ScN", "fit": 1}, "method": "One abrupt interface between two stoichiometric slabs in vacuum, at 0 K, with the film strained to the substrate. Indices are on the axes of each space group's standard setting. Each crystal was relaxed beforehand in r²SCAN+rVV10 in VASP. The learned potential PET-MAD ranked its faces and endings, and with D3 chose the arrangement, and but for magnetic metals and some other magnets set the film's thinning and inner displacements and each slab's far face, which DFT holds as they are. r²SCAN+rVV10 in our DFT code (PAW, 480 eV, dipole correction) relaxed up to 6 Å on each side of the interface, and the same atoms of each slab alone, for up to three pairs of endings. The values are those of the pair with the highest work of separation less the cost of its two cuts, which is the potential's less what the bare slabs gain in DFT. Band edges are those of the unstrained bulk crystals in HSE06, plus any spin–orbit shift from r²SCAN in VASP, lined up by the atoms' potentials in each slab's middle, and followed to the interface along any field there.", "check_against_measurements": {"summary": "The valence offsets were compared with published measurements on 103 pairs, whatever face was measured, and the conduction offsets on 40, many of them derived from measured gaps. They were 0.91 and 0.93 eV off (root mean square). Half of the valence offsets were within 0.38 eV, but 19 missed by over 1 eV, and the worst by 3.9 eV. Sorted afterwards, those with a face that is said to be made neutral by a partly filled plane, or with a warning of a field, did no better than predicting no change, and those with a gap of over 6 eV were about 1.2 eV off. The work and the dipole are unchecked. About a fifth of the library was added after this comparison: most of its magnets, ordered alloys and semimetals, every crystal of over 24 atoms, and those with Pr, Nd or a noble gas.", "properties": {"valence offset": {"bar": "missed, with a mean error in a change of 0.92 eV, against a bar of 0.35 and 1.76 for predicting no change", "least_change_taken_as_resolved": "0.95 eV"}, "conduction offset": {"bar": "missed, with a mean error in a change of 0.70 eV, against a bar of 0.35 and 1.42 for predicting no change", "least_change_taken_as_resolved": "0.95 eV"}}}, "known_limit": "Where our DFT code holds a lanthanide's 4f shell in the core, it uses pslibrary's PAW files with an added f projector. That projector was set by agreement with VASP, so a repeat in VASP isn't wholly independent. Our DFT code often warns that a k-mesh, which is shifted off Γ, lacks the crystal's symmetry. For 107 bulk crystals with that warning, the HSE06 gaps were within 0.1 eV of VASP's. Its effect on the slabs is untested.", "warnings": ["The 4f electrons of Er are held in the core, as for a trivalent atom, by pslibrary's PAW files with an added f projector that was set by agreement with VASP.", "Nothing tests how far the two crystals would react in time, or whether this interface could be grown. Other faces, endings or oxygen contents can give very different values."], "caution": "Some of these results are doubtful; see the notes after them.", "substrate": {"formula": "ErAuSn", "space_group": "F-43m", "lattice_lengths_A": [6.618, 6.618, 6.618], "face": "(100)", "cells_in_the_ending": 2, "outer_planes_before_relaxing": "Au, Er₂Sn₂ at 1.7 Å", "on_the_relaxed_bare_face": "each element's outermost atom lies at a depth of 0.0 Å for Au, 1.1 Å for Sn and 1.2 Å for Er", "hse06_gap_eV": 0.03, "r2scan_rvv10_gap_without_spin_orbit_coupling_eV": 0.1, "spin_orbit_coupling_included": true, "bare_ionisation_energy_eV": 3.81, "bare_electron_affinity_eV": 3.78}, "film": {"formula": "ScN", "space_group": "Fm-3m", "lattice_lengths_A": [4.503, 4.503, 4.503], "face": "(100)", "cells_in_the_ending": 1, "outer_planes_before_relaxing": "ScN, ScN at 2.3 Å", "on_the_relaxed_bare_face": "each element's outermost atom lies at a depth of 0.0 Å for N and 0.0 Å for Sc", "note": "The lattice lengths are the unstrained crystal's, and the bare levels the strained film's.", "hse06_gap_eV": 0.92, "r2scan_rvv10_gap_without_spin_orbit_coupling_eV": 0.32, "spin_orbit_coupling_included": false, "bare_ionisation_energy_eV": 4.55, "bare_electron_affinity_eV": 3.62}, "fit": "4 cells of ScN(100) on 2 of ErAuSn(100), with [01-1] along [001], in 43.8 Å² and 122 atoms; the film is strained by +3.9% and +3.9% in the plane and −1.5% along its normal", "values": {"valence_offset_eV": -1.34, "conduction_offset_eV": -0.44, "work_of_separation_J_per_m2": 0.9, "shortest_distance_across_A": 2.18, "interface_dipole_eV": -0.6, "alignment": "a broken gap (type III), with the lower conduction edge in ScN and the higher valence edge in ErAuSn"}, "standard_errors": {"valence_offset_eV": 0.2, "conduction_offset_eV": 0.2, "interface_dipole_eV": 0.2}, "definitions": {"valence_offset_eV": "The film's valence edge less the substrate's.", "conduction_offset_eV": "The film's conduction edge less the substrate's.", "work_of_separation_J_per_m2": "The energy to part the interface into two relaxed slabs, with the film still strained.", "shortest_distance_across_A": "The shortest distance between an atom of the substrate and one of the film.", "interface_dipole_eV": "How far joining raises the film's levels against the substrate's, from where a common vacuum level puts them.", "standard_errors": "Rough allowances for tied endings, a field in a slab, charge in r²SCAN's bands or a semimetal's gap on the k-mesh. They aren't statistical, and leave out the method's own error."}, "search": ["the learned potential PET-MAD, with D3's dispersion, relaxed 32 placings, and has a work of separation of 1.03 J/m² for this one", "ErAuSn(100) is made neutral by a partly filled outer plane, and ends, before relaxing and in 2 cells of its face, in Au, Er₂Sn₂ at 1.7 Å", "ScN ends, before relaxing and in one cell of its face, in ScN, ScN at 2.3 Å", "the potential has no spin, and was given Y in place of Er"], "other_endings": [], "bonding": "shortest distance across 2.18 Å (N–Au, the film's atom first); contacts within 1.17 times their covalent radii and 0.7 Å of both atoms' shortest: N–Au 2.3 per nm² at 2.18 Å, Sc–Sn 4.6 per nm² at 3.58 Å, Sc–Er 4.6 per nm² at 3.77 Å", "structure": {"cell_A": [[4.679, 4.679, 0.0], [-4.679, 4.679, 0.0], [0.0, 0.0, 60.48]], "symbols": "Au Er Sn Er Sn Au Au Er Sn Er Sn Au Au Er Sn Er Sn Au Au Er Sn Er Sn Au Au Er Sn Er Sn Au Au Er Sn Er Sn Au Au Er Sn Er Sn Au Sc N Sc N Sc N Sc N Sc N Sc N Sc N Sc N Sc N Sc N Sc N Sc N Sc N Sc N Sc N Sc N Sc N Sc N Sc N Sc N Sc N Sc N Sc N Sc N Sc N Sc N Sc N Sc N Sc N Sc N Sc N Sc N Sc N Sc N Sc N Sc N Sc N Sc N Sc N Sc N", "substrate_atoms": 42, "positions_from_the_learned_potential_A": [[-2.34, 4.68, 7.88], [4.47, 4.68, 9.19], [2.33, 6.94, 9.1], [0.2, 4.68, 9.19], [2.34, 2.42, 9.1], [-0.0, 7.02, 10.85], [-0.0, 2.34, 10.85], [-2.34, 7.02, 12.53], [0.01, 4.68, 12.54], [-2.34, 2.34, 12.53], [4.67, 4.68, 12.54], [-2.34, 4.68, 14.22], [2.34, 4.68, 14.22], [0.0, 0.0, 15.87], [-2.34, 2.34, 15.87], [0.0, 4.68, 15.87], [2.34, 2.34, 15.87], [0.0, 7.02, 17.53], [0.0, 2.34, 17.53], [-2.34, 7.02, 19.18], [0.0, 4.68, 19.18], [-2.34, 2.34, 19.18], [0.0, 0.0, 19.18], [-2.34, 4.68, 20.84], [2.34, 4.68, 20.84], [0.0, 0.0, 22.49], [-2.34, 2.34, 22.49], [-0.0, 4.68, 22.49], [2.34, 2.34, 22.49], [0.0, 7.02, 24.14], [0.0, 2.34, 24.14], [-2.34, 7.02, 25.83], [0.0, 4.69, 25.84], [-2.33, 2.34, 25.83], [0.0, 9.34, 25.84], [-2.33, 4.67, 27.52], [2.34, 4.68, 27.52], [0.0, 9.14, 29.2], [-2.29, 2.34, 29.2], [0.0, 4.89, 29.21], [2.3, 2.33, 29.2], [0.01, 2.33, 30.71], [0.05, 2.31, 52.57], [-2.29, 2.31, 52.6], [-2.29, 2.31, 50.45], [0.05, 2.31, 50.46], [0.05, 2.31, 48.26], [-2.29, 2.31, 48.26], [-2.29, 2.31, 46.04], [0.05, 2.31, 46.04], [0.05, 2.31, 43.82], [-2.29, 2.31, 43.82], [-2.29, 2.31, 41.6], [0.05, 2.31, 41.6], [0.05, 2.31, 39.38], [-2.29, 2.31, 39.38], [-2.29, 2.31, 37.2], [0.05, 2.31, 37.19], [0.05, 2.31, 35.01], [-2.3, 2.31, 34.98], [2.33, 6.99, 32.8], [0.05, 2.31, 32.87], [2.39, 4.65, 52.57], [0.05, 4.65, 52.6], [0.05, 4.65, 50.45], [2.39, 4.65, 50.46], [2.39, 4.65, 48.26], [0.05, 4.65, 48.26], [0.05, 4.65, 46.04], [2.39, 4.65, 46.04], [2.39, 4.65, 43.82], [0.05, 4.65, 43.82], [0.05, 4.65, 41.6], [2.39, 4.65, 41.6], [2.39, 4.65, 39.38], [0.05, 4.65, 39.38], [0.05, 4.65, 37.21], [2.39, 4.65, 37.2], [2.39, 4.65, 35.0], [0.05, 4.65, 35.0], [0.06, 4.68, 32.92], [2.37, 4.66, 32.86], [-2.29, 4.65, 52.57], [-4.63, 4.65, 52.6], [-4.63, 4.65, 50.45], [-2.29, 4.65, 50.46], [-2.29, 4.65, 48.26], [-4.63, 4.65, 48.26], [-4.63, 4.65, 46.04], [-2.29, 4.65, 46.04], [-2.29, 4.65, 43.82], [-4.63, 4.65, 43.82], [-4.63, 4.65, 41.6], [-2.29, 4.65, 41.6], [-2.29, 4.65, 39.38], [-4.63, 4.65, 39.38], [-4.63, 4.65, 37.21], [-2.29, 4.65, 37.2], [-2.29, 4.65, 35.0], [-4.63, 4.65, 35.0], [0.06, 9.3, 32.92], [-2.3, 4.66, 32.86], [0.05, 6.99, 52.57], [-2.29, 6.99, 52.6], [-2.29, 6.99, 50.45], [0.05, 6.99, 50.46], [0.05, 6.99, 48.26], [-2.29, 6.99, 48.26], [-2.29, 6.99, 46.04], [0.05, 6.99, 46.04], [0.05, 6.99, 43.82], [-2.29, 6.99, 43.82], [-2.29, 6.99, 41.6], [0.05, 6.99, 41.6], [0.05, 6.99, 39.38], [-2.29, 6.99, 39.38], [-2.3, 6.99, 37.2], [0.05, 6.99, 37.2], [0.04, 6.99, 35.02], [-2.29, 6.99, 34.98], [-2.24, 6.98, 32.8], [0.04, 6.99, 32.86]], "relaxed_positions_A": [[-2.34, 4.68, 7.88], [4.47, 4.68, 9.19], [2.33, 6.94, 9.1], [0.2, 4.68, 9.19], [2.34, 2.42, 9.1], [-0.0, 7.02, 10.85], [-0.0, 2.34, 10.85], [-2.34, 7.02, 12.53], [0.01, 4.68, 12.54], [-2.34, 2.34, 12.53], [4.67, 4.68, 12.54], [-2.34, 4.68, 14.22], [2.34, 4.68, 14.22], [0.0, 0.0, 15.87], [-2.34, 2.34, 15.87], [0.0, 4.68, 15.87], [2.34, 2.34, 15.87], [0.0, 7.02, 17.53], [0.0, 2.34, 17.53], [-2.34, 7.02, 19.18], [0.0, 4.68, 19.18], [-2.34, 2.34, 19.18], [0.0, 0.0, 19.18], [-2.34, 4.68, 20.84], [2.34, 4.68, 20.84], [0.0, 0.0, 22.49], [-2.34, 2.34, 22.49], [0.0, 4.68, 22.49], [2.34, 2.34, 22.49], [0.0, 7.02, 24.14], [0.0, 2.34, 24.14], [-2.34, 7.02, 25.81], [0.0, 4.68, 25.8], [-2.33, 2.34, 25.81], [0.0, 9.35, 25.8], [-2.34, 4.68, 27.45], [2.35, 4.68, 27.45], [0.0, 9.22, 29.1], [-2.36, 2.33, 29.18], [0.01, 4.81, 29.09], [2.39, 2.33, 29.18], [0.01, 2.33, 30.65], [0.05, 2.31, 52.55], [-2.29, 2.31, 52.59], [-2.29, 2.31, 50.43], [0.04, 2.31, 50.45], [0.05, 2.31, 48.24], [-2.29, 2.31, 48.24], [-2.29, 2.31, 46.02], [0.05, 2.31, 46.02], [0.05, 2.31, 43.8], [-2.29, 2.31, 43.8], [-2.29, 2.31, 41.58], [0.05, 2.31, 41.58], [0.05, 2.31, 39.36], [-2.29, 2.31, 39.36], [-2.29, 2.31, 37.16], [0.05, 2.31, 37.16], [0.04, 2.31, 34.97], [-2.29, 2.31, 34.95], [2.36, 6.98, 32.76], [0.04, 2.31, 32.83], [2.39, 4.65, 52.55], [0.05, 4.65, 52.59], [0.05, 4.65, 50.43], [2.38, 4.65, 50.45], [2.39, 4.65, 48.24], [0.05, 4.65, 48.24], [0.05, 4.65, 46.02], [2.39, 4.65, 46.02], [2.39, 4.65, 43.8], [0.05, 4.65, 43.8], [0.05, 4.65, 41.58], [2.39, 4.65, 41.58], [2.39, 4.65, 39.36], [0.05, 4.65, 39.36], [0.05, 4.65, 37.18], [2.39, 4.65, 37.17], [2.38, 4.65, 34.96], [0.05, 4.65, 34.95], [0.05, 4.7, 32.86], [2.38, 4.66, 32.83], [-2.29, 4.65, 52.55], [-4.63, 4.65, 52.59], [-4.63, 4.65, 50.43], [-2.3, 4.65, 50.45], [-2.29, 4.65, 48.24], [-4.63, 4.65, 48.24], [-4.63, 4.65, 46.02], [-2.29, 4.65, 46.02], [-2.29, 4.65, 43.8], [-4.63, 4.65, 43.8], [-4.63, 4.65, 41.58], [-2.29, 4.65, 41.58], [-2.29, 4.65, 39.36], [-4.63, 4.65, 39.36], [-4.63, 4.65, 37.18], [-2.29, 4.65, 37.17], [-2.29, 4.65, 34.96], [-4.63, 4.65, 34.95], [0.05, 9.28, 32.87], [-2.3, 4.66, 32.83], [0.05, 6.99, 52.55], [-2.29, 6.99, 52.59], [-2.29, 6.99, 50.43], [0.04, 6.99, 50.45], [0.05, 6.99, 48.24], [-2.29, 6.99, 48.24], [-2.29, 6.99, 46.02], [0.05, 6.99, 46.02], [0.05, 6.99, 43.8], [-2.29, 6.99, 43.8], [-2.29, 6.99, 41.58], [0.05, 6.99, 41.58], [0.05, 6.99, 39.36], [-2.29, 6.99, 39.36], [-2.3, 6.99, 37.16], [0.05, 6.99, 37.17], [0.05, 6.99, 34.98], [-2.3, 6.99, 34.95], [-2.27, 6.99, 32.76], [0.04, 6.99, 32.84]], "largest_force_eV_per_A": 0.06}, "notes_on_the_results": {"warnings": ["The slab of ErAuSn carries a field, by which its levels are put 0.16 eV higher at the interface than in its middle. The values are less sure for that.", "Alone, the slab of ErAuSn has states deep in its gap, as a face that isn't fully reconstructed does. Its bare levels, the dipole and the work may therefore be far from a real surface's, and so may the line-up where the crystals hardly bond.", "r²SCAN all but closes ErAuSn's gap, so its edges are less sure.", "In the slab of ScN, the elements' potentials have shifted from the bulk's by amounts that differ by 0.29 eV, and their mean places its edges.", "In r²SCAN's narrower gaps the two crystals' bands overlap, so charge that passes between them may make the offsets too small."]}, "run_times": ["structure search with the learned potential PET-MAD and D3 (122 atoms): 109 s on 16 vCPUs (AMD EPYC).", "r²SCAN+rVV10 potentials and edges of a bulk crystal in our DFT code, 2 runs (2 to 3 atoms): 3 to 11 s each on 16 vCPUs (AMD EPYC).", "HSE06 band edges of a bulk crystal in our DFT code (3 atoms): 78 s on 16 vCPUs (Intel Xeon).", "HSE06 band edges of a bulk crystal in our DFT code (2 atoms): 4 s on 16 vCPUs (AMD EPYC).", "r²SCAN+rVV10 relaxation of a slab in our DFT code, 3 runs (42 to 122 atoms): 124 to 921 s each on 16 vCPUs (Intel Xeon).", "r²SCAN+rVV10 single point of a slab in our DFT code, 3 runs (42 to 122 atoms): 105 to 274 s each on 16 vCPUs (Intel Xeon)."]}